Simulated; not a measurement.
{"material": "P4/nmm LaCuOS(102) on F-43m AlAs(110)", "family": "junctions of semiconductors and insulators", "design": {"substrate": "AlAs", "film": "LaCuOS", "fit": 1}, "method": "One abrupt interface between two stoichiometric slabs in vacuum, at 0 K, with the film strained to the substrate. Indices are on the axes of each space group's standard setting. Each crystal was relaxed beforehand in r²SCAN+rVV10 in VASP. The learned potential PET-MAD ranked its faces and endings, and with D3 chose the arrangement, and but for magnetic metals and some other magnets set the film's thinning and inner displacements and each slab's far face, which DFT holds as they are. r²SCAN+rVV10 in our DFT code (PAW, 480 eV, dipole correction) relaxed up to 6 Å on each side of the interface, and the same atoms of each slab alone, for up to three pairs of endings. The values are those of the pair with the highest work of separation less the cost of its two cuts, which is the potential's less what the bare slabs gain in DFT. Band edges are those of the unstrained bulk crystals in HSE06, plus any spin–orbit shift from r²SCAN in VASP, lined up by the atoms' potentials in each slab's middle, and followed to the interface along any field there.", "check_against_measurements": {"summary": "The valence offsets were compared with published measurements on 103 pairs, whatever face was measured, and the conduction offsets on 40, many of them derived from measured gaps. They were 0.91 and 0.93 eV off (root mean square). Half of the valence offsets were within 0.38 eV, but 19 missed by over 1 eV, and the worst by 3.9 eV. Sorted afterwards, those with a face that is said to be made neutral by a partly filled plane, or with a warning of a field, did no better than predicting no change, and those with a gap of over 6 eV were about 1.2 eV off. The work and the dipole are unchecked. About a fifth of the library was added after this comparison: most of its magnets, ordered alloys and semimetals, every crystal of over 24 atoms, and those with Pr, Nd or a noble gas.", "properties": {"valence offset": {"bar": "missed, with a mean error in a change of 0.92 eV, against a bar of 0.35 and 1.76 for predicting no change", "least_change_taken_as_resolved": "0.95 eV"}, "conduction offset": {"bar": "missed, with a mean error in a change of 0.70 eV, against a bar of 0.35 and 1.42 for predicting no change", "least_change_taken_as_resolved": "0.95 eV"}}}, "known_limit": "Our DFT code often warns that a k-mesh, which is shifted off Γ, lacks the crystal's symmetry. For 107 bulk crystals with that warning, the HSE06 gaps were within 0.1 eV of VASP's. Its effect on the slabs is untested.", "warnings": ["Nothing tests how far the two crystals would react in time, or whether this interface could be grown. Other faces, endings or oxygen contents can give very different values."], "substrate": {"formula": "AlAs", "space_group": "F-43m", "lattice_lengths_A": [5.667, 5.667, 5.667], "face": "(110)", "cells_in_the_ending": 1, "outer_planes_before_relaxing": "AlAs, AlAs at 2.0 Å", "on_the_relaxed_bare_face": "each element's outermost atom lies at a depth of 0.0 Å for As and 0.7 Å for Al", "hse06_gap_eV": 1.98, "r2scan_rvv10_gap_without_spin_orbit_coupling_eV": 1.76, "spin_orbit_coupling_included": true, "bare_ionisation_energy_eV": 5.74, "bare_electron_affinity_eV": 3.76}, "film": {"formula": "LaCuOS", "space_group": "P4/nmm", "lattice_lengths_A": [3.965, 3.965, 8.464], "face": "(102)", "cells_in_the_ending": 1, "outer_planes_before_relaxing": "CuO, LaS at 0.6 Å, LaS at 0.9 Å, CuO at 1.4 Å", "on_the_relaxed_bare_face": "each element's outermost atom lies at a depth of 0.0 Å for O, 0.6 Å for Cu, 0.6 Å for S and 0.7 Å for La", "note": "The lattice lengths are the unstrained crystal's, and the bare levels the strained film's.", "hse06_gap_eV": 2.86, "r2scan_rvv10_gap_without_spin_orbit_coupling_eV": 1.91, "spin_orbit_coupling_included": true, "bare_ionisation_energy_eV": 4.61, "bare_electron_affinity_eV": 1.75}, "fit": "1 cell of LaCuOS(102) on 2 of AlAs(110), with [010] along [1-10], in 45.4 Å² and 92 atoms; the film is strained by +1.1% and −2.3% in the plane and +0.7% along its normal", "values": {"valence_offset_eV": -0.16, "conduction_offset_eV": 0.72, "work_of_separation_J_per_m2": 1.17, "shortest_distance_across_A": 1.8, "interface_dipole_eV": -1.29, "alignment": "straddling (type I), with the lower conduction edge in AlAs and the higher valence edge in AlAs"}, "standard_errors": {}, "definitions": {"valence_offset_eV": "The film's valence edge less the substrate's.", "conduction_offset_eV": "The film's conduction edge less the substrate's.", "work_of_separation_J_per_m2": "The energy to part the interface into two relaxed slabs, with the film still strained.", "shortest_distance_across_A": "The shortest distance between an atom of the substrate and one of the film.", "interface_dipole_eV": "How far joining raises the film's levels against the substrate's, from where a common vacuum level puts them."}, "search": ["the learned potential PET-MAD, with D3's dispersion, relaxed 32 placings, and has a work of separation of 1.14 J/m² for this one", "AlAs ends, before relaxing and in one cell of its face, in AlAs, AlAs at 2.0 Å", "LaCuOS ends, before relaxing and in one cell of its face, in CuO, LaS at 0.6 Å, LaS at 0.9 Å, CuO at 1.4 Å"], "other_endings": [], "bonding": "shortest distance across 1.80 Å (O–Al, the film's atom first); contacts within 1.17 times their covalent radii and 0.7 Å of both atoms' shortest: O–Al 2.2 per nm² at 1.80 Å, La–As 6.6 per nm² at 3.29–3.44 Å", "structure": {"cell_A": [[4.007, 0.0, 0.0], [0.0, 11.334, 0.0], [0.0, 0.0, 50.4]], "symbols": "Al As Al As Al As Al As Al As Al As Al As Al As Al As Al As Al As Al As Al As Al As Al As Al As Al As Al As Cu O S La La S Cu O Cu O S La La S Cu O Cu O S La La S Cu O Cu O S La La S Cu O Cu O S La La S Cu O Cu O S La La S Cu O Cu O S La La S Cu O", "substrate_atoms": 36, "positions_from_the_learned_potential_A": [[4.0, 10.91, 7.24], [2.0, 4.08, 6.56], [2.0, 2.85, 8.68], [4.01, 1.43, 8.79], [0.0, 11.32, 10.8], [2.0, 4.22, 10.76], [2.0, 2.83, 12.78], [0.0, 1.42, 12.78], [0.0, 0.0, 14.78], [2.0, 4.25, 14.78], [2.0, 2.83, 16.79], [0.0, 1.42, 16.79], [4.01, 0.03, 18.79], [2.0, 4.21, 18.81], [2.0, 2.85, 20.88], [4.01, 1.41, 20.86], [4.0, 10.94, 22.5], [2.0, 4.27, 22.83], [4.0, 5.24, 7.24], [2.0, 9.75, 6.56], [2.0, 8.52, 8.68], [4.01, 7.09, 8.79], [0.0, 5.65, 10.8], [2.0, 9.89, 10.76], [2.0, 8.5, 12.78], [0.0, 7.08, 12.78], [0.0, 5.67, 14.78], [2.0, 9.92, 14.78], [2.0, 8.5, 16.79], [0.0, 7.08, 16.79], [0.0, 5.63, 18.77], [2.0, 9.96, 18.76], [2.0, 8.52, 20.72], [4.0, 7.12, 20.7], [4.0, 5.73, 22.7], [2.0, 9.65, 22.88], [2.01, 6.2, 43.26], [2.01, 0.41, 43.84], [2.0, 8.48, 43.23], [2.0, 2.62, 43.13], [4.0, 10.82, 43.07], [0.0, 5.11, 42.98], [4.01, 7.53, 42.23], [4.01, 1.71, 42.35], [2.0, 8.74, 40.89], [2.0, 3.02, 40.87], [2.01, 11.03, 40.36], [2.0, 5.31, 40.27], [4.01, 2.11, 40.0], [0.0, 7.75, 39.89], [0.0, 10.07, 39.44], [4.01, 4.37, 39.43], [2.0, 0.03, 38.0], [2.0, 5.71, 37.98], [2.0, 2.34, 37.45], [2.0, 7.96, 37.38], [0.0, 4.8, 37.13], [4.01, 10.42, 37.06], [4.01, 1.39, 36.51], [4.01, 7.05, 36.53], [2.0, 2.68, 35.09], [2.0, 8.36, 35.06], [2.0, 4.99, 34.54], [2.0, 10.61, 34.47], [0.0, 7.45, 34.21], [4.01, 1.74, 34.14], [4.01, 4.04, 33.6], [4.01, 9.7, 33.62], [2.0, 5.33, 32.17], [2.0, 11.01, 32.15], [2.0, 7.64, 31.63], [2.0, 1.93, 31.56], [0.0, 10.1, 31.3], [4.01, 4.39, 31.23], [4.01, 6.69, 30.69], [4.01, 1.01, 30.71], [2.0, 7.92, 29.25], [2.0, 2.36, 29.22], [2.01, 10.29, 28.9], [2.0, 4.6, 28.56], [4.0, 1.4, 28.42], [4.01, 6.95, 28.3], [0.01, 9.27, 28.03], [0.0, 3.65, 27.69], [2.0, 10.52, 26.59], [2.0, 5.1, 26.17], [2.02, 1.47, 25.72], [2.0, 7.31, 25.41], [4.0, 4.0, 25.42], [4.01, 9.52, 25.72], [0.01, 0.44, 25.28], [4.01, 6.42, 24.37]], "relaxed_positions_A": [[4.0, 10.91, 7.24], [2.0, 4.08, 6.56], [2.0, 2.85, 8.68], [4.01, 1.43, 8.79], [0.0, 11.32, 10.8], [2.0, 4.22, 10.76], [2.0, 2.83, 12.78], [0.0, 1.42, 12.78], [0.0, 0.0, 14.78], [2.0, 4.25, 14.78], [2.0, 2.83, 16.79], [0.0, 1.42, 16.79], [4.01, 0.03, 18.8], [2.0, 4.2, 18.81], [2.0, 2.85, 20.89], [4.01, 1.4, 20.87], [4.01, 10.89, 22.46], [2.0, 4.27, 22.84], [4.0, 5.24, 7.24], [2.0, 9.75, 6.56], [2.0, 8.52, 8.68], [4.01, 7.09, 8.79], [0.0, 5.65, 10.8], [2.0, 9.89, 10.76], [2.0, 8.5, 12.78], [0.0, 7.08, 12.78], [0.0, 5.67, 14.78], [2.0, 9.92, 14.78], [2.0, 8.5, 16.79], [0.0, 7.08, 16.79], [-0.0, 5.63, 18.77], [2.0, 9.96, 18.76], [2.0, 8.51, 20.72], [4.01, 7.11, 20.71], [4.01, 5.74, 22.71], [2.0, 9.63, 22.89], [2.01, 6.21, 43.3], [2.01, 0.42, 43.89], [2.0, 8.49, 43.27], [2.0, 2.63, 43.17], [4.01, 10.83, 43.12], [0.0, 5.12, 43.02], [4.01, 7.54, 42.27], [4.01, 1.72, 42.4], [2.01, 8.74, 40.93], [2.01, 3.03, 40.92], [2.01, 11.04, 40.4], [2.0, 5.31, 40.31], [4.01, 2.12, 40.04], [0.0, 7.76, 39.94], [0.0, 10.08, 39.49], [4.01, 4.38, 39.48], [2.0, 0.04, 38.04], [2.0, 5.72, 38.02], [2.0, 2.35, 37.5], [2.0, 7.97, 37.43], [0.0, 4.81, 37.17], [4.01, 10.43, 37.1], [4.01, 1.4, 36.56], [4.01, 7.06, 36.58], [2.0, 2.69, 35.13], [2.0, 8.37, 35.11], [2.0, 5.0, 34.58], [2.0, 10.62, 34.51], [0.0, 7.46, 34.26], [4.01, 1.75, 34.19], [4.01, 4.05, 33.64], [4.01, 9.71, 33.66], [2.0, 5.34, 32.22], [2.0, 11.02, 32.19], [2.0, 7.64, 31.67], [2.0, 1.94, 31.6], [0.0, 10.11, 31.34], [4.01, 4.39, 31.27], [4.01, 6.7, 30.73], [4.01, 1.02, 30.75], [2.0, 7.94, 29.28], [2.0, 2.37, 29.25], [2.0, 10.29, 28.91], [2.0, 4.62, 28.59], [4.01, 1.41, 28.46], [4.01, 6.97, 28.32], [0.0, 9.26, 27.99], [-0.0, 3.67, 27.72], [2.0, 10.52, 26.58], [2.0, 5.11, 26.19], [2.01, 1.49, 25.73], [2.0, 7.31, 25.43], [4.01, 3.98, 25.44], [4.01, 9.56, 25.71], [0.0, 0.47, 25.33], [4.01, 6.43, 24.37]], "largest_force_eV_per_A": 0.037}, "run_times": ["structure search with the learned potential PET-MAD and D3 (92 atoms): 181 s on 16 vCPUs (AMD EPYC).", "r²SCAN+rVV10 potentials and edges of a bulk crystal in our DFT code, 2 runs (2 to 8 atoms): 4 s each on 16 vCPUs (AMD EPYC).", "HSE06 band edges of a bulk crystal in our DFT code, 2 runs (2 to 8 atoms): 6 to 9 s each on 16 vCPUs (AMD EPYC).", "r²SCAN+rVV10 relaxation of a slab in our DFT code, 3 runs (36 to 92 atoms): 46 to 436 s each on 16 vCPUs (Intel Xeon).", "r²SCAN+rVV10 single point of a slab in our DFT code, 3 runs (36 to 92 atoms): 22 to 156 s each on 16 vCPUs (Intel Xeon)."]}